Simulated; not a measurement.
{"title": "Diffusion of In through Ni₂Si, as an interstitial", "series": ["Guests in Ni₂Si, between the sites", "In in silicides, between the sites"], "method": "Plane-wave PAW DFT in our DFT code, in a neutral periodic cell of the ideal crystal, of fixed size, at 0 K, with no zero-point energy or spin–orbit coupling. The learned potential PET-OMat-S 1.0 proposed starting structures, and gives none of the values. r²SCAN relaxed them with quicker settings: a 2×2×2 k-mesh, a smearing of 0.2 eV, coarser grids, larger cores for a host's late metals, and plane waves that fade out around 390 eV. r²SCAN's energies are single points at those structures, on a 7×7×6 mesh (interpolated from a coarser one) with that cutoff at 510 eV and a search for lower electronic and magnetic states, and are extrapolated from a smearing of 0.1 eV to none. PBEsol, RPBE and optB86b-vdW gave single points on the coarse mesh, with spin only where r²SCAN has moments and with those structures stretched to each one's own lattice, and take r²SCAN's correction for the mesh.", "search": "The potential found 46 forms and tried 167 paths between them. r²SCAN then made 43 relaxations, screened the saddles that could matter by single points, and made 48 climbing-image elastic bands, from bent starts. No saddle's vibrations were calculated. The search lets the guest push out a host atom that stays near, but adds no other defect to the ideal crystal. This is diffusion through the perfect lattice, while in a real film grain boundaries are often much faster.", "definitions": "The migration barrier is the highest saddle of the lowest path found on which the guest can travel without end, over the defect's lowest form. The highest saddle over the guest's own element is the solution energy plus the barrier. The guest comes from body-centred tetragonal In. A relaxation volume is by how much the defect would swell the crystal at a fixed shape (which the bulk modulus also assumes), and directions are on the conventional cell's three axes.", "known_errors": "Interstitials' barriers in compounds haven't been checked against measurements. In tests, a final mesh 1.6 times as dense moved 9 barriers by 0.01 eV on average (0.4% of their size, and 0.03 eV at most), and 21 vacancies' formation energies by 0.03 eV on average (1.4% of their size, and 0.13 eV at most). Cells of twice the size moved 14 barriers by 0.09 eV on average (3.0% of their size, and 0.39 eV at most), and 12 vacancies' formation energies by 0.07 eV on average (2.3% of their size, and 0.29 eV at most). VASP in our DFT code's place moved 7 barriers by 0.01 eV on average (0.3% of their size, and 0.02 eV at most), and 4 vacancies' formation energies by 0.01 eV on average (0.3% of their size, and 0.02 eV at most). The search can miss a lower path or form. Of 53 routes that a test searched again, twice as hard and with other potentials, 4 ended with a saddle or a resting form over 0.1 eV lower, and 2 with one that much higher, by up to 23% of the barrier. ", "host": {"name": "Ni₂Si", "structure": "Co₂Si type", "space_group": "Pnma (62)", "r²SCAN lattice constants, Å": [4.93, 3.698, 7.01], "r²SCAN bulk modulus, GPa": 219, "supercell": "96 sites, at least 10.19 Å from their images", "formation energy, eV per atom": {"r²SCAN": -0.53, "PBEsol": -0.62, "RPBE": -0.51, "optB86b-vdW": -0.54}, "r²SCAN mean Bader charges, e": {"Ni": -0.28, "Si": 0.56}, "r²SCAN chemical potentials, in eV from the pure elements'": {"Ni-rich": {"Ni": 0.0, "Si": -1.58}, "Si-rich": {"Ni": -0.79, "Si": 0.0}}}, "values": {"migration barrier, eV": {"r²SCAN": 1.83, "PBEsol": 1.87, "RPBE": 1.58, "optB86b-vdW": 1.68}, "solution energy, eV": {"r²SCAN": 5.06, "PBEsol": 5.03, "RPBE": 4.73, "optB86b-vdW": 4.84}, "highest saddle over the guest's own element, eV": {"r²SCAN": 6.9, "PBEsol": 6.91, "RPBE": 6.31, "optB86b-vdW": 6.52}, "directions": "That barrier is for travel along [0 1 0] or any equivalent.", "migration barrier in all three dimensions, eV": {"r²SCAN": 2.08, "PBEsol": 2.02, "RPBE": 1.75, "optB86b-vdW": 1.82}, "agreement": "r²SCAN, PBEsol, RPBE and optB86b-vdW put the migration barrier from 1.58 to 1.87 eV, a spread of 16% of r²SCAN's value."}, "rates": {"about": "Each is log₁₀ of a rate in s⁻¹, as ν exp(−E/kT) with that functional's energy. ν is 1.9 THz, the frequency in a sine-shaped well of the limiting hop's r²SCAN height, length and mass. That leaves out the entropy and the number of equivalent hops, which can add two or more decades, and an error of 0.1 eV is 0.75 decades at 400 °C.", "one interstitial's passages over the highest saddle": {"100 °C": {"r²SCAN": -12.5, "PBEsol": -13.0, "RPBE": -9.1, "optB86b-vdW": -10.4}, "400 °C": {"r²SCAN": -1.5, "PBEsol": -1.7, "RPBE": 0.4, "optB86b-vdW": -0.3}, "800 °C": {"r²SCAN": 3.7, "PBEsol": 3.5, "RPBE": 4.8, "optB86b-vdW": 4.4}}}, "the lowest form, in r²SCAN": {"form": "The guest is on a site of Si, 0.02 Å from its centre. Empty or shared site: Ni (3.3 Å from the guest). An atom of Si (2.7 Å from the guest) lies off the sites, 2.05 Å from an atom of Ni. An atom of Ni (4.3 Å from the guest) lies off the sites, 2.05 Å from an atom of Si.", "guest's nearest atoms' distances, Å": {"Ni": [2.44, 2.47, 2.47, 2.48, 2.48, 2.59, 2.62, 2.64, 2.64, 2.67], "Si": [2.74, 3.05, 3.11, 3.16, 3.16]}, "guest's Bader charge, e": 0.57, "guest's Bader volume, Å³": 13.2, "guest's moment, μB": 0.0, "relaxation volume, Å³": 27.3, "atoms around the guest (x y z from it, Å)": "Ni 0.20 0.00 2.43; Ni 1.31 1.99 0.67; Ni 1.31 -1.99 0.67; Ni -0.65 -1.99 -1.34; Ni -0.65 1.99 -1.34; Ni 0.73 0.00 -2.48; Ni -2.62 0.00 -0.19; Ni -1.24 1.94 1.28; Ni -1.24 -1.94 1.28; Ni 2.64 0.00 -0.37; Si -1.68 0.00 -2.16; Si -2.28 0.00 2.03; Si 2.46 0.00 1.91; Si 2.02 1.83 -1.61; Si 2.02 -1.83 -1.61"}, "the highest saddle, in r²SCAN": {"on a hop in which": "the guest moves 2.28 Å, an atom of Ni moves 2.04 Å, an atom of Ni moves 1.81 Å and an atom of Ni moves 1.09 Å", "guest's nearest atoms' distances, Å": {"Ni": [2.35, 2.37, 2.37, 2.5, 2.56, 2.68], "Si": [2.49, 2.54, 2.61, 3.01]}, "guest's Bader charge, e": 0.48, "guest's Bader volume, Å³": 13.7, "guest's moment, μB": 0.0, "relaxation volume, Å³": 32.7, "atoms around the guest (x y z from it, Å)": "Ni 1.55 0.73 1.61; Ni -0.25 0.29 -2.34; Ni -1.51 -1.82 0.22; Si 1.64 -1.87 -0.13; Ni -1.25 2.16 0.22; Si -2.05 0.22 1.48; Ni 2.44 0.25 -0.73; Si 1.25 2.29 -0.09; Ni -2.51 0.24 -0.91; Si -1.40 -1.61 -2.12; Ni -0.51 -1.68 2.62; Ni 1.41 -1.55 -2.42; Si -1.46 2.10 -2.10; Ni 2.00 -1.66 2.11; Ni -0.46 2.09 2.62"}, "path": {"about": "Energies here are r²SCAN's with the quicker settings, over form A, which is the lowest with the final ones. These hops can be repeated without end, and each round advances the guest by 3.7 Å along [0 1 0] on average.", "forms": {"A": {"energy, eV": 0.0, "form": "The guest is on a site of Si, 0.02 Å from its centre. Empty or shared site: Ni (3.3 Å from the guest). An atom of Si (2.7 Å from the guest) lies off the sites, 2.05 Å from an atom of Ni. An atom of Ni (4.3 Å from the guest) lies off the sites, 2.05 Å from an atom of Si."}, "B": {"energy, eV": 0.24, "form": "The guest is on a site of Si, 0.16 Å from its centre. Empty or shared site: Ni (2.7 Å from the guest). An atom of Si (2.6 Å from the guest) lies off the sites, 2.05 Å from an atom of Ni. An atom of Ni (3.4 Å from the guest) lies off the sites, 2.05 Å from an atom of Si."}, "C": {"energy, eV": 0.81, "form": "The guest is on a site of Si, 0.03 Å from its centre. Empty or shared site: Si (3.1 Å from the guest). An atom of Si (3.0 Å from the guest) lies off the sites, 2.07 Å from an atom of Ni. An atom of Si (3.4 Å from the guest) lies off the sites, 2.13 Å from an atom of Ni."}, "D": {"energy, eV": 0.65, "form": "The guest is on a site of Si, 0.05 Å from its centre. Empty or shared sites: Ni (2.6 Å from the guest), Si (4.0 Å from the guest). An atom of Ni (2.5 Å from the guest) lies off the sites, 2.06 Å from an atom of Si. An atom of Si (3.4 Å from the guest) lies off the sites, 2.06 Å from an atom of Ni. An atom of Si (4.5 Å from the guest) lies off the sites, 2.13 Å from an atom of Ni."}, "E": {"energy, eV": 0.48, "form": "The guest is on a site of Si, 0.11 Å from its centre. Empty or shared site: Ni (2.3 Å from the guest). An atom of Ni (2.6 Å from the guest) lies off the sites, 2.05 Å from an atom of Si. An atom of Si (2.7 Å from the guest) lies off the sites, 2.05 Å from an atom of Ni."}, "F": {"energy, eV": 0.35, "form": "The guest is on a site of Si, 0.2 Å from its centre. An atom of Si (2.8 Å from the guest) stands on a site of Ni. An atom of Ni (2.4 Å from the guest) lies off the sites, 2.06 Å from an atom of Si."}, "G": {"energy, eV": 1.24, "form": "The guest is on a site of Ni, 0.56 Å from its centre. Empty or shared sites: Si (1.8 Å from the guest), Ni (3.1 Å from the guest), Ni (5.5 Å from the guest). An atom of Ni (2.4 Å from the guest) lies off the sites, 2.07 Å from an atom of Si. An atom of Si (2.5 Å from the guest) lies off the sites, 2.2 Å from an atom of Ni. An atom of Ni (3.9 Å from the guest) lies off the sites, 2.15 Å from an atom of Ni. An atom of Ni (6.2 Å from the guest) lies off the sites, 2.15 Å from an atom of Si."}, "H": {"energy, eV": 1.02, "form": "The guest is on a site of Ni, 0.22 Å from its centre. Empty or shared sites: Si (2.6 Å from the guest), Ni (2.8 Å from the guest). An atom of Ni (2.3 Å from the guest) lies off the sites, 2.05 Å from an atom of Si. An atom of Si (3.1 Å from the guest) lies off the sites, 2.05 Å from an atom of Ni. An atom of Ni (3.5 Å from the guest) lies off the sites, 2.07 Å from an atom of Si."}}, "hops": [{"from": "A", "to": "B", "in which": "an atom of Si moves 3.17 Å, an atom of Ni moves 1.38 Å and an atom of Ni moves 1.11 Å", "top, eV": 0.88}, {"from": "B", "to": "C", "in which": "an atom of Si moves 3.0 Å and an atom of Ni moves 1.08 Å", "top, eV": 1.43}, {"from": "C", "to": "D", "in which": "an atom of Si moves 1.78 Å", "top, eV": 1.39}, {"from": "D", "to": "E", "in which": "an atom of Si moves 2.5 Å", "top, eV": 1.23}, {"from": "E", "to": "F", "in which": "an atom of Ni moves 0.87 Å", "top, eV": 0.5}, {"from": "F", "to": "G", "in which": "an atom of Si moves 2.46 Å, the guest moves 1.64 Å, an atom of Ni moves 1.52 Å, an atom of Ni moves 1.42 Å and an atom of Ni moves 1.05 Å", "top, eV": 1.62}, {"from": "G", "to": "H", "in which": "the guest moves 2.28 Å, an atom of Ni moves 2.04 Å, an atom of Ni moves 1.81 Å and an atom of Ni moves 1.09 Å", "top, eV": 1.83}, {"from": "H", "to": "G", "in which": "the guest moves 2.28 Å, an atom of Ni moves 2.04 Å, an atom of Ni moves 1.81 Å and an atom of Ni moves 1.09 Å", "top, eV": 1.83}, {"from": "G", "to": "F", "in which": "an atom of Si moves 2.46 Å, the guest moves 1.64 Å, an atom of Ni moves 1.52 Å, an atom of Ni moves 1.42 Å and an atom of Ni moves 1.05 Å", "top, eV": 1.62}, {"from": "F", "to": "E", "in which": "an atom of Ni moves 0.87 Å", "top, eV": 0.5}, {"from": "E", "to": "D", "in which": "an atom of Si moves 2.5 Å", "top, eV": 1.23}, {"from": "D", "to": "C", "in which": "an atom of Si moves 1.78 Å", "top, eV": 1.39}, {"from": "C", "to": "B", "in which": "an atom of Si moves 3.0 Å and an atom of Ni moves 1.08 Å", "top, eV": 1.43}, {"from": "B", "to": "A", "in which": "an atom of Si moves 3.17 Å, an atom of Ni moves 1.38 Å and an atom of Ni moves 1.11 Å", "top, eV": 0.88}]}, "run_times": ["r²SCAN relaxation of the perfect supercell, in our DFT code (96 atoms): 31 s on 16 vCPUs (AMD EPYC).", "r²SCAN single points at the full cutoff, on the fine mesh with a search for lower electronic states, and on the coarse mesh, in our DFT code, 6 runs (96 to 97 atoms): 29 to 37 s each on one H100.", "single points in PBEsol, RPBE, optB86b-vdW, in our DFT code, 2 runs (96 to 97 atoms): 16 to 30 s each on one H100.", "relaxations of a reference crystal or molecule in each functional, in our DFT code, 8 runs (1 to 12 atoms): 6 to 52 s each on 8 vCPUs (AMD EPYC).", "a search for forms and paths with the learned potential PET-OMat-S 1.0, which only proposes structures (97 atoms): 3,124 s on 8 vCPUs (Intel Xeon).", "a stretch of the search for the lowest path, which is many r²SCAN relaxations and elastic bands, in our DFT code (97 atoms): 780 s on one H100."]}